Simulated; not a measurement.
{"material": "I-42m Cu₂ZnGeSe₄(101) on P-3m1 La₂O₃(0001)", "family": "junctions of semiconductors and insulators", "design": {"substrate": "La2O3", "film": "Cu2ZnGeSe4", "fit": 1}, "method": "One abrupt interface between two stoichiometric slabs in vacuum, at 0 K, with the film strained to the substrate. Indices are on the axes of each space group's standard setting. Each crystal was relaxed beforehand in r²SCAN+rVV10 in VASP. The learned potential PET-MAD ranked its faces and endings, and with D3 chose the arrangement, and but for magnetic metals and some other magnets set the film's thinning and inner displacements and each slab's far face, which DFT holds as they are. r²SCAN+rVV10 in our DFT code (PAW, 480 eV, dipole correction) relaxed up to 6 Å on each side of the interface, and the same atoms of each slab alone, for up to three pairs of endings. The values are those of the pair with the highest work of separation less the cost of its two cuts, which is the potential's less what the bare slabs gain in DFT. Band edges are those of the unstrained bulk crystals in HSE06, plus any spin–orbit shift from r²SCAN in VASP, lined up by the atoms' potentials in each slab's middle, and followed to the interface along any field there.", "check_against_measurements": {"summary": "The valence offsets were compared with published measurements on 103 pairs, whatever face was measured, and the conduction offsets on 40, many of them derived from measured gaps. They were 0.91 and 0.93 eV off (root mean square). Half of the valence offsets were within 0.38 eV, but 19 missed by over 1 eV, and the worst by 3.9 eV. Sorted afterwards, those with a face that is said to be made neutral by a partly filled plane, or with a warning of a field, did no better than predicting no change, and those with a gap of over 6 eV were about 1.2 eV off. The work and the dipole are unchecked. About a fifth of the library was added after this comparison: most of its magnets, ordered alloys and semimetals, every crystal of over 24 atoms, and those with Pr, Nd or a noble gas.", "properties": {"valence offset": {"bar": "missed, with a mean error in a change of 0.92 eV, against a bar of 0.35 and 1.76 for predicting no change", "least_change_taken_as_resolved": "0.95 eV"}, "conduction offset": {"bar": "missed, with a mean error in a change of 0.70 eV, against a bar of 0.35 and 1.42 for predicting no change", "least_change_taken_as_resolved": "0.95 eV"}}}, "known_limit": "Our DFT code often warns that a k-mesh, which is shifted off Γ, lacks the crystal's symmetry. For 107 bulk crystals with that warning, the HSE06 gaps were within 0.1 eV of VASP's. Its effect on the slabs is untested.", "warnings": ["Nothing tests how far the two crystals would react in time, or whether this interface could be grown. Other faces, endings or oxygen contents can give very different values."], "caution": "Some of these results are doubtful; see the notes after them.", "substrate": {"formula": "La2O3", "space_group": "P-3m1", "lattice_lengths_A": [3.924, 3.924, 6.077], "face": "(0001)", "cells_in_the_ending": 1, "outer_planes_before_relaxing": "O, La at 0.7 Å, O at 2.1 Å", "on_the_relaxed_bare_face": "each element's outermost atom lies at a depth of 0.0 Å for O and 0.6 Å for La", "hse06_gap_eV": 5.27, "r2scan_rvv10_gap_without_spin_orbit_coupling_eV": 4.18, "spin_orbit_coupling_included": true, "bare_ionisation_energy_eV": 6.37, "bare_electron_affinity_eV": 1.09}, "film": {"formula": "Cu2ZnGeSe4", "space_group": "I-42m", "lattice_lengths_A": [5.562, 5.562, 11.136], "face": "(101)", "cells_in_the_ending": 1, "outer_planes_before_relaxing": "Se, Ge at 0.6 Å, Se at 1.2 Å, Cu at 1.8 Å", "on_the_relaxed_bare_face": "each element's outermost atom lies at a depth of 0.0 Å for Se, 1.1 Å for Ge, 1.6 Å for Cu and 2.9 Å for Zn", "note": "The lattice lengths are the unstrained crystal's, and the bare levels the strained film's.", "hse06_gap_eV": 0.8, "r2scan_rvv10_gap_without_spin_orbit_coupling_eV": 0.11, "spin_orbit_coupling_included": true, "bare_ionisation_energy_eV": 5.75, "bare_electron_affinity_eV": 4.95}, "fit": "3 cells of Cu₂ZnGeSe₄(101) on 8 of La₂O₃(0001), with [11-1] along [1-100], in 106.7 Å² and 240 atoms; the film is strained by +3.0% and −0.3% in the plane and −1.3% along its normal", "values": {"valence_offset_eV": 2.1, "conduction_offset_eV": -2.38, "work_of_separation_J_per_m2": 1.04, "shortest_distance_across_A": 1.77, "interface_dipole_eV": 1.48, "alignment": "straddling (type I), with the lower conduction edge in Cu₂ZnGeSe₄ and the higher valence edge in Cu₂ZnGeSe₄"}, "standard_errors": {}, "definitions": {"valence_offset_eV": "The film's valence edge less the substrate's.", "conduction_offset_eV": "The film's conduction edge less the substrate's.", "work_of_separation_J_per_m2": "The energy to part the interface into two relaxed slabs, with the film still strained.", "shortest_distance_across_A": "The shortest distance between an atom of the substrate and one of the film.", "interface_dipole_eV": "How far joining raises the film's levels against the substrate's, from where a common vacuum level puts them."}, "search": ["the learned potential PET-MAD, with D3's dispersion, relaxed 32 placings of 2 pairs of endings, and has a work of separation of 1.01 J/m² for this one", "La₂O₃ ends, before relaxing and in one cell of its face, in O, La at 0.7 Å, O at 2.1 Å", "Cu₂ZnGeSe₄ ends, before relaxing and in one cell of its face, in Se, Ge at 0.6 Å, Se at 1.2 Å, Cu at 1.8 Å"], "other_endings": ["in the same DFT with Cu₂ZnGeSe₄ ending in Cu, Se at 0.6 Å, Zn at 1.2 Å, Se at 1.9 Å, which ranks 0.31 J/m² behind: valence offset +1.95 eV, conduction offset −2.53 eV, dipole +1.30 eV and work of separation 0.73 J/m², with a bare ionisation energy of 5.71 eV for Cu₂ZnGeSe₄ and Zn–O nearest across (its joined cell's furthest atom, of O, moved 1.07 Å)"], "bonding": "shortest distance across 1.77 Å (Ge–O, the film's atom first); contacts within 1.17 times their covalent radii and 0.7 Å of both atoms' shortest: Ge–O 2.8 per nm² at 1.77–1.79 Å, Se–La 11.2 per nm² at 3.03–3.77 Å, Cu–La 0.9 per nm² at 3.80 Å", "structure": {"cell_A": [[0.0, 6.797, 0.0], [-15.696, 0.0, 0.0], [0.0, 0.0, 56.0]], "symbols": "O La O La O O La O La O O La O La O O La O La O O La O La O O La O La O O La O La O O La O La O O La O La O O La O La O O La O La O O La O La O O La O La O O La O La O O La O La O O La O La O O La O La O O La O La O O La O La O O La O La O O La O La O O La O La O O La O La O O La O La O Cu Se Zn Se Cu Se Ge Se Cu Se Zn Se Cu Se Ge Se Cu Se Zn Se Cu Se Ge Se Cu Se Zn Se Cu Se Ge Se Cu Se Zn Se Cu Se Ge Se Cu Se Zn Se Cu Se Ge Se Cu Se Zn Se Cu Se Ge Se Cu Se Zn Se Cu Se Ge Se Cu Se Zn Se Cu Se Ge Se Cu Se Zn Se Cu Se Ge Se Cu Se Zn Se Cu Se Ge Se Cu Se Zn Se Cu Se Ge Se Cu Se Zn Se Cu Se Ge Se Cu Se Zn Se Cu Se Ge Se Cu Se Zn Se Cu Se Ge Se", "substrate_atoms": 120, "positions_from_the_learned_potential_A": [[-11.77, 2.26, 7.09], [-9.81, 1.13, 7.72], [-11.77, 0.01, 9.25], [-11.78, 2.26, 10.75], [-9.81, 1.13, 11.42], [-11.77, 2.27, 13.19], [-9.81, 1.13, 13.85], [-11.77, 0.0, 15.34], [-11.77, 2.27, 16.83], [-9.81, 1.13, 17.48], [-11.77, 2.25, 19.21], [-9.78, 1.14, 19.97], [-11.39, 0.24, 21.71], [-11.67, 2.23, 23.1], [-9.18, 1.0, 24.26], [-13.74, 5.66, 7.09], [-11.78, 4.53, 7.72], [-13.73, 3.4, 9.25], [-13.74, 5.66, 10.75], [-11.77, 4.53, 11.42], [-13.73, 5.66, 13.19], [-11.77, 4.53, 13.85], [-13.73, 3.4, 15.34], [-13.73, 5.66, 16.83], [-11.77, 4.53, 17.48], [-13.63, 5.69, 19.24], [-11.81, 4.4, 20.02], [-13.81, 3.35, 21.1], [-13.74, 5.82, 23.07], [-11.85, 4.5, 22.92], [-7.85, 2.26, 7.09], [-5.89, 1.13, 7.72], [-7.85, 0.01, 9.25], [-7.85, 2.26, 10.75], [-5.88, 1.13, 11.42], [-7.85, 2.27, 13.19], [-5.89, 1.13, 13.85], [-7.85, 0.0, 15.34], [-7.85, 2.27, 16.83], [-5.89, 1.13, 17.48], [-7.78, 2.35, 19.26], [-5.84, 1.11, 19.94], [-7.85, 0.42, 21.45], [-7.69, 2.34, 22.86], [-5.71, 1.27, 23.2], [-9.81, 5.66, 7.09], [-7.85, 4.53, 7.72], [-9.81, 3.4, 9.25], [-9.81, 5.66, 10.75], [-7.85, 4.53, 11.42], [-9.81, 5.66, 13.19], [-7.85, 4.53, 13.85], [-9.81, 3.4, 15.34], [-9.81, 5.66, 16.83], [-7.85, 4.53, 17.48], [-9.83, 5.58, 19.37], [-7.86, 4.55, 19.95], [-9.94, 2.93, 21.56], [-9.9, 5.71, 23.0], [-7.96, 4.66, 22.5], [-3.93, 2.26, 7.09], [-1.96, 1.13, 7.72], [-3.92, 0.01, 9.25], [-3.93, 2.26, 10.75], [-1.96, 1.13, 11.42], [-3.92, 2.27, 13.19], [-1.96, 1.13, 13.85], [-3.92, 0.0, 15.34], [-3.92, 2.27, 16.83], [-1.96, 1.13, 17.48], [-3.91, 2.22, 19.27], [-2.03, 1.04, 19.97], [-4.2, 6.52, 21.25], [-3.85, 2.59, 23.16], [-2.1, 1.23, 22.42], [-5.89, 5.66, 7.09], [-3.93, 4.53, 7.72], [-5.88, 3.4, 9.25], [-5.89, 5.66, 10.75], [-3.92, 4.53, 11.42], [-5.89, 5.66, 13.19], [-3.92, 4.53, 13.85], [-5.89, 3.4, 15.34], [-5.89, 5.66, 16.83], [-3.92, 4.53, 17.48], [-5.99, 5.68, 19.22], [-3.92, 4.55, 19.96], [-5.46, 3.61, 21.65], [-5.89, 5.83, 22.79], [-3.81, 5.1, 24.3], [-0.0, 2.26, 7.09], [-13.74, 1.13, 7.72], [-15.69, 0.01, 9.25], [-0.0, 2.26, 10.75], [-13.73, 1.13, 11.42], [-0.0, 2.27, 13.19], [-13.73, 1.13, 13.85], [0.0, 0.0, 15.34], [-0.0, 2.27, 16.83], [-13.73, 1.13, 17.48], [-0.12, 2.29, 19.34], [-13.78, 1.19, 19.92], [-15.45, 6.74, 21.32], [-15.66, 2.36, 22.64], [-13.75, 1.3, 23.26], [-1.96, 5.66, 7.09], [-0.0, 4.53, 7.72], [-1.96, 3.4, 9.25], [-1.96, 5.66, 10.75], [-15.69, 4.53, 11.42], [-1.96, 5.66, 13.19], [-0.0, 4.53, 13.85], [-1.96, 3.4, 15.34], [-1.96, 5.66, 16.83], [-0.0, 4.53, 17.48], [-1.92, 5.68, 19.22], [-15.6, 4.64, 19.95], [-2.3, 3.95, 21.75], [-1.83, 5.8, 23.07], [-15.61, 4.59, 23.17], [-6.45, 1.54, 48.14], [-8.39, 0.78, 48.91], [-7.93, 5.82, 47.45], [-4.47, 1.85, 47.08], [-8.96, 1.72, 46.79], [-11.19, 0.82, 46.04], [-5.61, 3.06, 45.34], [-7.65, 1.91, 44.78], [-7.12, 6.42, 44.23], [-4.0, 3.21, 43.55], [-8.71, 3.14, 42.93], [-10.84, 1.98, 42.32], [-5.06, 4.27, 41.69], [-7.09, 3.17, 41.05], [-6.62, 0.88, 40.48], [-8.68, 6.51, 39.91], [-8.21, 4.27, 39.24], [-5.04, 0.95, 38.64], [-9.76, 0.88, 38.02], [-6.65, 4.24, 37.41], [-6.1, 2.01, 36.78], [-8.14, 0.91, 36.14], [-7.66, 5.41, 35.57], [-4.49, 1.98, 35.0], [-9.25, 2.01, 34.33], [-11.32, 0.95, 33.73], [-5.57, 3.15, 33.11], [-7.7, 1.98, 32.5], [-7.15, 6.54, 31.87], [-3.95, 3.18, 31.23], [-8.71, 3.15, 30.66], [-10.76, 2.03, 30.07], [-5.08, 4.29, 29.42], [-7.19, 3.29, 28.8], [-6.52, 0.97, 28.16], [-8.66, 6.63, 27.61], [-8.33, 4.36, 26.92], [-10.38, 3.35, 26.19], [-9.84, 1.04, 25.91], [-6.5, 4.08, 25.41], [-11.68, 3.81, 48.14], [-13.62, 3.05, 48.91], [-13.16, 1.29, 47.45], [-9.71, 4.12, 47.08], [-14.19, 3.98, 46.79], [-0.73, 3.08, 46.04], [-10.84, 5.33, 45.34], [-12.88, 4.18, 44.78], [-12.35, 1.89, 44.23], [-9.23, 5.47, 43.55], [-13.94, 5.41, 42.93], [-0.38, 4.24, 42.32], [-10.29, 6.53, 41.69], [-12.33, 5.44, 41.05], [-11.85, 3.14, 40.48], [-13.91, 1.98, 39.91], [-13.44, 6.53, 39.24], [-10.28, 3.21, 38.64], [-14.99, 3.14, 38.02], [-11.88, 6.51, 37.41], [-11.33, 4.27, 36.78], [-13.37, 3.18, 36.14], [-12.9, 0.88, 35.57], [-9.72, 4.25, 35.0], [-14.48, 4.27, 34.33], [-0.86, 3.22, 33.73], [-10.8, 5.41, 33.11], [-12.93, 4.25, 32.5], [-12.38, 2.01, 31.87], [-9.18, 5.45, 31.23], [-13.94, 5.42, 30.66], [-0.3, 4.29, 30.1], [-10.26, 6.57, 29.4], [-12.4, 5.58, 28.83], [-11.89, 3.26, 28.19], [-13.97, 2.13, 27.67], [-13.63, 6.66, 27.02], [-15.6, 5.6, 26.23], [-14.79, 3.32, 25.66], [-11.73, 6.51, 25.52], [-1.21, 6.07, 48.14], [-3.16, 5.31, 48.91], [-2.7, 3.55, 47.45], [-14.94, 6.39, 47.08], [-3.73, 6.25, 46.79], [-5.96, 5.35, 46.04], [-0.38, 0.8, 45.34], [-2.41, 6.44, 44.78], [-1.88, 4.16, 44.23], [-14.46, 0.94, 43.55], [-3.48, 0.87, 42.93], [-5.61, 6.51, 42.32], [-15.52, 2.0, 41.69], [-1.86, 0.91, 41.05], [-1.39, 5.41, 40.48], [-3.45, 4.24, 39.91], [-2.98, 2.0, 39.24], [-15.51, 5.48, 38.64], [-4.53, 5.41, 38.02], [-1.42, 1.98, 37.41], [-0.87, 6.54, 36.78], [-2.91, 5.44, 36.14], [-2.43, 3.15, 35.57], [-14.96, 6.51, 35.0], [-4.02, 6.54, 34.33], [-6.09, 5.48, 33.73], [-0.34, 0.88, 33.11], [-2.46, 6.51, 32.5], [-1.91, 4.28, 31.87], [-14.41, 0.91, 31.23], [-3.48, 0.89, 30.66], [-5.53, 6.54, 30.09], [-15.53, 2.04, 29.45], [-1.91, 0.99, 28.86], [-1.32, 5.49, 28.17], [-3.41, 4.21, 27.7], [-3.01, 1.95, 26.94], [-4.99, 0.82, 26.26], [-4.54, 5.29, 25.91], [-1.23, 2.13, 25.36]], "relaxed_positions_A": [[-11.77, 2.26, 7.09], [-9.81, 1.13, 7.72], [-11.77, 0.01, 9.25], [-11.78, 2.26, 10.75], [-9.81, 1.13, 11.42], [-11.77, 2.27, 13.19], [-9.81, 1.13, 13.85], [-11.77, 0.0, 15.34], [-11.77, 2.27, 16.83], [-9.81, 1.13, 17.48], [-11.83, 2.31, 19.3], [-9.78, 1.13, 19.95], [-11.31, 0.15, 21.56], [-11.72, 2.18, 23.04], [-9.26, 0.99, 24.24], [-13.74, 5.66, 7.09], [-11.78, 4.53, 7.72], [-13.73, 3.4, 9.25], [-13.74, 5.66, 10.75], [-11.77, 4.53, 11.42], [-13.73, 5.66, 13.19], [-11.77, 4.53, 13.85], [-13.73, 3.4, 15.34], [-13.73, 5.66, 16.83], [-11.77, 4.53, 17.48], [-13.66, 5.73, 19.32], [-11.8, 4.51, 20.02], [-14.06, 3.65, 21.41], [-13.72, 5.54, 22.97], [-11.75, 4.46, 22.7], [-7.85, 2.26, 7.09], [-5.89, 1.13, 7.72], [-7.85, 0.01, 9.25], [-7.85, 2.26, 10.75], [-5.88, 1.13, 11.42], [-7.85, 2.27, 13.19], [-5.89, 1.13, 13.85], [-7.85, 0.0, 15.34], [-7.85, 2.27, 16.83], [-5.89, 1.13, 17.48], [-7.73, 2.34, 19.33], [-5.87, 1.12, 20.0], [-7.98, 0.26, 21.43], [-7.79, 2.28, 22.85], [-5.7, 1.22, 22.8], [-9.81, 5.66, 7.09], [-7.85, 4.53, 7.72], [-9.81, 3.4, 9.25], [-9.81, 5.66, 10.75], [-7.85, 4.53, 11.42], [-9.81, 5.66, 13.19], [-7.85, 4.53, 13.85], [-9.81, 3.4, 15.34], [-9.81, 5.66, 16.83], [-7.85, 4.53, 17.48], [-9.82, 5.55, 19.33], [-7.84, 4.58, 19.95], [-9.85, 2.82, 21.63], [-9.82, 5.7, 22.93], [-7.91, 4.56, 22.49], [-3.93, 2.26, 7.09], [-1.96, 1.13, 7.72], [-3.92, 0.01, 9.25], [-3.93, 2.26, 10.75], [-1.96, 1.13, 11.42], [-3.92, 2.27, 13.19], [-1.96, 1.13, 13.85], [-3.92, 0.0, 15.34], [-3.92, 2.27, 16.83], [-1.96, 1.13, 17.48], [-3.91, 2.18, 19.31], [-2.03, 1.04, 19.97], [-3.89, 6.27, 21.46], [-3.93, 2.55, 23.21], [-2.17, 1.3, 22.48], [-5.89, 5.66, 7.09], [-3.93, 4.53, 7.72], [-5.88, 3.4, 9.25], [-5.89, 5.66, 10.75], [-3.92, 4.53, 11.42], [-5.89, 5.66, 13.19], [-3.92, 4.53, 13.85], [-5.89, 3.4, 15.34], [-5.89, 5.66, 16.83], [-3.92, 4.53, 17.48], [-5.92, 5.7, 19.32], [-3.88, 4.51, 19.93], [-5.36, 3.65, 21.66], [-5.88, 5.73, 22.8], [-3.87, 5.02, 24.31], [-0.0, 2.26, 7.09], [-13.74, 1.13, 7.72], [-15.69, 0.01, 9.25], [-0.0, 2.26, 10.75], [-13.73, 1.13, 11.42], [0.0, 2.27, 13.19], [-13.73, 1.13, 13.85], [0.0, 0.0, 15.34], [0.0, 2.27, 16.83], [-13.73, 1.13, 17.48], [-0.04, 2.17, 19.47], [-13.69, 1.14, 19.98], [-15.74, 6.4, 21.66], [-15.65, 2.21, 22.65], [-13.68, 1.07, 22.62], [-1.96, 5.66, 7.09], [-0.0, 4.53, 7.72], [-1.96, 3.4, 9.25], [-1.96, 5.66, 10.75], [-15.69, 4.53, 11.42], [-1.96, 5.66, 13.19], [0.0, 4.53, 13.85], [-1.96, 3.4, 15.34], [-1.96, 5.66, 16.83], [0.0, 4.53, 17.48], [-1.95, 5.7, 19.19], [-15.71, 4.58, 19.94], [-1.87, 3.9, 21.67], [-2.03, 5.83, 22.92], [-14.36, 3.55, 24.31], [-6.58, 1.64, 48.07], [-8.52, 0.88, 48.84], [-8.06, 5.92, 47.38], [-4.6, 1.95, 47.01], [-9.09, 1.82, 46.72], [-11.32, 0.92, 45.97], [-5.74, 3.16, 45.28], [-7.78, 2.01, 44.71], [-7.25, 6.52, 44.16], [-4.13, 3.31, 43.48], [-8.84, 3.24, 42.86], [-10.97, 2.07, 42.26], [-5.19, 4.36, 41.62], [-7.22, 3.27, 40.98], [-6.75, 0.98, 40.41], [-8.81, 6.61, 39.85], [-8.34, 4.37, 39.17], [-5.17, 1.04, 38.57], [-9.89, 0.98, 37.95], [-6.78, 4.34, 37.35], [-6.23, 2.1, 36.71], [-8.27, 1.01, 36.07], [-7.79, 5.51, 35.5], [-4.62, 2.08, 34.94], [-9.38, 2.1, 34.26], [-11.45, 1.05, 33.66], [-5.7, 3.25, 33.04], [-7.83, 2.08, 32.44], [-7.28, 6.64, 31.8], [-4.08, 3.28, 31.16], [-8.84, 3.25, 30.59], [-10.9, 2.12, 29.98], [-5.25, 4.35, 29.37], [-7.32, 3.35, 28.72], [-6.65, 1.03, 28.09], [-8.78, 6.63, 27.54], [-8.44, 4.37, 26.8], [-10.49, 3.36, 26.09], [-9.97, 1.04, 25.88], [-6.56, 3.97, 25.39], [-11.81, 3.9, 48.07], [-13.75, 3.14, 48.84], [-13.3, 1.39, 47.38], [-9.84, 4.22, 47.01], [-14.32, 4.08, 46.72], [-0.86, 3.18, 45.97], [-10.97, 5.43, 45.28], [-13.01, 4.28, 44.71], [-12.48, 1.99, 44.16], [-9.36, 5.57, 43.48], [-14.07, 5.5, 42.86], [-0.51, 4.34, 42.26], [-10.42, 6.63, 41.62], [-12.46, 5.54, 40.98], [-11.98, 3.24, 40.41], [-14.04, 2.08, 39.85], [-13.57, 6.63, 39.17], [-10.41, 3.31, 38.57], [-15.12, 3.24, 37.95], [-12.01, 6.61, 37.35], [-11.46, 4.37, 36.71], [-13.5, 3.27, 36.07], [-13.03, 0.98, 35.5], [-9.85, 4.35, 34.94], [-14.61, 4.37, 34.26], [-0.99, 3.31, 33.66], [-10.93, 5.51, 33.04], [-13.06, 4.35, 32.44], [-12.51, 2.11, 31.8], [-9.31, 5.54, 31.16], [-14.07, 5.52, 30.59], [-0.42, 4.36, 30.02], [-10.41, 6.65, 29.33], [-12.56, 5.7, 28.72], [-11.95, 3.4, 28.12], [-14.04, 2.22, 27.54], [-13.73, 6.73, 26.85], [-15.79, 5.76, 26.12], [-15.2, 3.47, 25.86], [-11.87, 6.56, 25.35], [-1.34, 6.17, 48.07], [-3.29, 5.41, 48.84], [-2.83, 3.65, 47.38], [-15.07, 6.48, 47.01], [-3.86, 6.35, 46.72], [-6.09, 5.45, 45.97], [-0.51, 0.9, 45.28], [-2.54, 6.54, 44.71], [-2.01, 4.26, 44.16], [-14.59, 1.04, 43.48], [-3.61, 0.97, 42.86], [-5.74, 6.6, 42.26], [-15.65, 2.1, 41.62], [-1.99, 1.0, 40.98], [-1.52, 5.51, 40.41], [-3.58, 4.34, 39.85], [-3.11, 2.1, 39.17], [-15.64, 5.58, 38.57], [-4.66, 5.51, 37.95], [-1.55, 2.08, 37.35], [-1.0, 6.63, 36.71], [-3.04, 5.54, 36.07], [-2.56, 3.25, 35.5], [-15.09, 6.61, 34.94], [-4.15, 6.64, 34.26], [-6.22, 5.58, 33.66], [-0.47, 0.98, 33.04], [-2.59, 6.61, 32.44], [-2.04, 4.37, 31.8], [-14.54, 1.01, 31.16], [-3.61, 0.98, 30.59], [-5.66, 6.63, 30.01], [-15.63, 2.12, 29.34], [-2.03, 1.06, 28.79], [-1.49, 5.56, 28.16], [-3.52, 4.21, 27.68], [-3.2, 1.95, 26.9], [-5.14, 0.8, 26.1], [-4.65, 5.24, 25.9], [-1.39, 2.15, 25.33]], "largest_force_eV_per_A": 0.018}, "notes_on_the_results": {"warnings": ["The joined cell has rearranged, moving an atom of O in La₂O₃ by 1.8 Å, and another search could end elsewhere."]}, "run_times": ["structure search with the learned potential PET-MAD and D3 (240 atoms): 640 s on 16 vCPUs (AMD EPYC).", "r²SCAN+rVV10 potentials and edges of a bulk crystal in our DFT code, 2 runs (5 to 8 atoms): 6 to 9 s each on 16 vCPUs (AMD EPYC, Intel Xeon).", "HSE06 band edges of a bulk crystal in our DFT code, 2 runs (5 to 8 atoms): 7 to 12 s each on 16 vCPUs (AMD EPYC).", "r²SCAN+rVV10 relaxation of a slab in our DFT code, 3 runs (240 atoms): 2,258 to 3,615 s each on 60 vCPUs (Intel Xeon).", "r²SCAN+rVV10 single point of a slab in our DFT code, 2 runs (240 atoms): 452 to 615 s each on 60 vCPUs (Intel Xeon).", "r²SCAN+rVV10 relaxation of a slab in our DFT code, 3 runs (120 atoms): 75 to 372 s each on 16 vCPUs (AMD EPYC, Intel Xeon).", "r²SCAN+rVV10 single point of a slab in our DFT code, 3 runs (120 atoms): 30 to 295 s each on 16 vCPUs (AMD EPYC, Intel Xeon)."]}